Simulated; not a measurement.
{"formula": "WNi6Ag", "space_group": "P4/mmm", "property": "magnetic ground state among collinear orders", "method": {"name": "r²SCAN", "program": "dft", "known_error": "On metals of V to Ni other than oxides and halides in our tests, it told rightly whether a magnet has a net moment or is an antiferromagnet in 82 of 96, made strong magnets' net moments 14% too large on average, and gave moments to 13 of 22 that have no magnetic order. Its competing phases and elements may have used any of our builds. Put on one zero, their energies agreed within 0.13 meV per atom in nine of ten, but about one magnetic run in fifty ended in another state."}, "notes": ["The moments are spins alone, and a site's is that within a sphere whose radius is about 0.4 of its atom's shortest bond.", "A label such as Ni2 counts that element's sites, in the structure's order.", "The values leave out spin–orbit coupling.", "Plain r²SCAN's moments in the antiferromagnetic metals that we tested were about right where the measured ones are large, but 1 to 2 μB too high where those are about 2 μB or less. Plain r²SCAN also gives moments, small or large, to many metals that have no magnetic order."], "caution": "Some of these results are doubtful; see the notes after them.", "values": {"magnetic_order": "antiferromagnetic", "kind_of_order_is_decided_in_this_method": false, "net_moment_μB_per_formula_unit": 0.0, "site_moments_μB": {"Ni2": [0.25, -0.25]}, "list_of_orders": [{"order": "the ground state's order (spins opposed in all of the Ni2–Ni2 pairs at 3.62 Å and none at 7.21 Å)", "energy_meV_per_magnetic_atom": -4.8}, {"order": "parallel spins", "energy_meV_per_magnetic_atom": -1.9}, {"order": "spins opposed in all of the Ni2–Ni2 pairs at 3.62 Å and all at 7.21 Å", "energy_meV_per_magnetic_atom": -1.7}, {"order": "no moments", "energy_meV_per_magnetic_atom": 0}]}, "structure": {"cell": {"a": 3.62, "c": 7.212}, "sites": [["W", "1a", 0, 0, 0], ["Ni", "1c", 0.5, 0.5, 0], ["Ni", "1d", 0.5, 0.5, 0.5], ["Ni", "4i", 0, 0.5, 0.2381], ["Ag", "1b", 0, 0, 0.5]], "relaxed_in": "r²SCAN", "starting_structure": "a guess, made by putting other elements into a known structure and scaling its cell"}, "ground_state": {"method": "r²SCAN", "program": "dft", "energy_above_hull_meV_per_atom": 104}, "notes_on_the_results": {"notes": ["By their coarse meshes of k-points, the list's energies can be several meV off.", "The magnetic order is undecided, since the lowest states are too close to rank with confidence. The values are for one of them. Spins are opposed in all of the Ni2–Ni2 pairs at 3.62 Å and in none at 5.12 Å. The spins form alternating (110) layers, 2.6 Å apart. Only some starts reach its moments, and DFT often gives such a metal moments that the real one lacks, so this one's may not be real.", "This is the lowest state found from eight collinear starts. The list's distances and energies, per magnetic atom, are from rougher runs with fewer k-points, on the structure relaxed from parallel spins. With the full k-points, and relaxed only where that promised a gain, this state lies 0.4 meV per magnetic atom below the state without moments. Relaxing this order promised next to no gain, so its structure is the one to which the parallel start relaxed. The atoms that count as magnetic here are 1/6 of the Ni."]}}